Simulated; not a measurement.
{"film": "amorphous In–Ga oxide (In:Ga = 3:1)", "defect": "an added H₂ molecule", "series": "H₂ molecules in amorphous In–Ga oxide (In:Ga = 3:1), from site to site", "method": "Plane-wave PAW DFT in our DFT code, at the one k-point (¼, ¼, ¼) and at the film's own fixed lattice. r²SCAN found the structures, with the middle of a smooth cutoff at 330 eV in the searches and then at 540 eV. HSE06, DD-PBE0 and HISS are single points at those structures, at 510 eV. DD-PBE0 has 1/ε∞ = 0.255 of exact exchange, by the film's calculated ε∞, and HISS is a double range-separated hybrid. An even number of electrons was relaxed without spin, and then tested for a lower magnetic state in r²SCAN, but in the hybrids only at saddles with a narrow gap. \"HSE06, relaxed\" is no single point, but has each structure converged again in HSE06. At each charge DFT relaxed starting structures about the site, and for a full shell that stayed there a learned potential proposed more. The lowest form at the site was taken, which needn't be the lowest in the cell. Where hops were searched, it then settled, step by step, into any lower minimum that it reaches with its electrons kept, either over less than 0.2 eV or, if that minimum is no hop away, by a way no higher than its lowest hop. Values are for the settled form unless they say otherwise. Only intact H₂ was searched, and a split pair may lie lower. Its turning is treated as a harmonic vibration, which is crude in a wide void. A hop moves an O or H by over 1.5 Å to another site, or changes what an H is bonded to. It keeps any trapped electrons at every minimum and saddle on its way, and in r²SCAN has a barrier back of at least 0.15 eV. Its barrier is r²SCAN's highest saddle over the start, with no zero-point energy or correction for images. Where it has several, those within 0.1 eV of that one were tested too, and some lower ones, as where its prefactor is large. Its rate adds the waiting time over any of them that lengthens the wait by a quarter or more in some method. An untested one may still be the slowest. A rate is along that one way, and counts no time in any minimum but the start. A hop's end may fall further. A single hop may be undone, so these aren't the activation energies of diffusion. Climbing-image nudged elastic bands (NEBs) ran towards the likeliest neighbouring minima. A saddle was sought at each hump, and any that converged was relaxed down both sides, until saddles, or NEBs with no hump, joined the two ends, or a few rounds had run. The lowest hops found are given, with each sort of end in turn. Rates are from harmonic transition-state theory with quantum modes and no thermal expansion, times Skodje and Truhlar's tunnelling factor for a parabolic barrier. A prefactor is one saddle's rate divided by exp(−barrier/kT), so it includes the zero-point energy, which the barrier leaves out. Every method's rate has r²SCAN's prefactor, in which any other mode within 15 cm⁻¹ of zero counts as 15. The modes are the whole cell's, at the lower cutoff. Structures and charges are r²SCAN's. In, Ga and Zn count as bonded to O within 2.65, 2.35 and 2.5 Å, and to H within 2.45, 2.2 and 2.25. A bond to O is broken or made if it passes that by 0.15 Å on both sides. Coordinates are in Å from the O, the vacant site, the H or the middle of two H.", "film's_making": "The film is modelled by 8 cubic, periodic and stoichiometric cells of 180 atoms, with no surface and no hydrogen of their own. A learned potential cooled each from a melt, at 10 K/ps from 1,900 to 700 K, at no pressure. r²SCAN relaxed the cells to zero pressure, though a cube keeps a shear stress of about 1 GPa, and aged them: it put a vacancy (neutral, and +2) or a proton at each O, or a hydride beside each metal atom, relaxed, undid that and relaxed again, and kept any form that was over 0.04 eV lower with no O–O or metal–metal bond. A wider search can still find lower ones. A sputtered or ALD film isn't made so, and its structure may differ.", "known_errors": "At 34 sites r²SCAN's search was repeated with twice the effort and another seed. Of their 50 lowest barriers, 37 stayed within 0.05 eV. The rest moved by a median of 24%, and three several-fold, mostly as the defect began in another form. At the full cutoff and with opposite finite differences, 12 hops' r²SCAN prefactors moved by 0.08 of a decade (root mean square; 20%), but the harmonic approximation itself wasn't tested. Converged again in cells eight times as large, in r²SCAN at the lower cutoff, 61 barriers moved by 0.10 eV (root mean square; 12% of their mean), and most where the defect rearranges the film widely. Nine more had saddles whose filled level lay over r²SCAN's conduction edge or within 0.3 eV of it, and at least four of those ionised. Even with their electrons kept at the defect, the nine fell by 25% on average (17% in HSE06 at those structures), and two by over 75%. At the same structures, 31 r²SCAN barriers differed in VASP by 0.05 eV (root mean square; 6%). Against the RPA at the same structures, 36 barriers of defects with H were on average 12% lower in r²SCAN, and 7 to 8% in HSE06 and DD-PBE0, while HISS's scattered by 12%. For 24 of bare vacancies, the root mean square difference was 5% in HSE06 and DD-PBE0, 10% in r²SCAN and 14% in HISS.", "lab_check": "We found no measured barrier or rate that is known to be this defect's, so these values are unchecked. Models of films' anneals and transistors' drift that were built on like calculations have missed their tests against measurements.", "cell": {"atoms": "In54 Ga18 O108", "side_Å": 13.27, "film's_density_g/cm³": 6.51}, "site": "cell 1, site 112, an O that was chosen beside its cell's widest void", "charges": [{"charge": "0", "start": {"hydrogen_is": "H₂", "hydrogen": [{"nearest_O_Å": 2.235, "other_H_Å": 0.748, "Bader_charge_e": -0.06}, {"nearest_O_Å": 2.286, "other_H_Å": 0.748, "Bader_charge_e": 0.04}]}, "search": "33 relaxations at neighbouring places, 30 NEBs and 35 saddles", "ionising": "It can give electrons to the conduction band, as it becomes two hydroxyls. In r²SCAN the lowest such way found has its top 1.70 eV over the start. That is only an upper bound, and has no rate, since the band lies well over its true edge at this k-point.", "hops": [{"hop": "from H₂ to one H on metal and a hydroxyl", "saddles_on_the_way": 1, "H_moves_Å": [1.06, 1.15], "film's_change": {"furthest_move": "O by 0.49 Å"}, "saddle": {"its_unstable_mode_moves_most": "H", "hydrogen": [{"nearest_O_Å": 2.263, "its_metals": "In at 2.17 Å (6 O)", "other_H_Å": 1.026, "Bader_charge_e": -0.43}, {"nearest_O_Å": 1.238, "next_O_Å": 2.48, "between_those_O_Å": 2.93, "nearest_O's_metals": "Ga at 1.89 Å (4 O), In at 2.25 Å (6 O), In at 2.27 Å (6 O)", "other_H_Å": 1.026, "Bader_charge_e": 0.42}], "atoms_within_3.5_Å_of_the_moving_H_xyz": "H 0.00 0.00 0.00; H 0.49 -0.21 0.87; O -0.61 0.23 -1.05; O -1.93 -0.70 1.39; Ga 0.19 1.72 -1.87; In -2.77 0.15 -0.35; In -0.13 -1.69 2.34; O 1.42 -1.42 -2.09; In -0.64 -1.64 -2.31; O 0.29 2.89 -0.46; In 2.61 -1.63 -0.27; O 1.20 -2.73 1.03; O 3.07 0.24 0.69; O -2.61 1.94 0.88", "imaginary_wavenumber_cm⁻¹": 1034}, "end": {"hydrogen_is": "one H on metal and a hydroxyl", "hydrogen": [{"nearest_O_Å": 2.55, "its_metals": "In at 1.83 Å (6 O), In at 2.27 Å (5 O)", "other_H_Å": 2.167, "Bader_charge_e": -0.45}, {"nearest_O_Å": 0.975, "next_O_Å": 2.5, "between_those_O_Å": 2.95, "nearest_O's_metals": "Ga at 1.93 Å (4 O), In at 2.33 Å (6 O), In at 2.36 Å (6 O)", "other_H_Å": 2.167, "Bader_charge_e": 0.59}]}, "end_over_the_start_eV": {"r²SCAN": 0.23, "HSE06": 0.21, "DD-PBE0": 0.21, "HISS": 0.29, "HSE06, relaxed": 0.21}, "barrier_eV": {"r²SCAN": 0.6, "HSE06": 0.68, "DD-PBE0": 0.69, "HISS": 0.88, "HSE06, relaxed": 0.67}, "barrier's_range_across_methods": {"eV": 0.28, "percent_of_their_mean": 40}, "zero-point_change_eV": -0.09, "rates": {"100 °C": {"prefactor_THz": 700.0, "log10_of_the_rate_per_second": {"r²SCAN": 6.7, "HSE06": 5.7, "DD-PBE0": 5.5, "HISS": 3.0, "HSE06, relaxed": 5.8}, "range_in_decades": 3.8, "H's_rate_over_D's": 4.3}, "250 °C": {"prefactor_THz": 200.0, "log10_of_the_rate_per_second": {"r²SCAN": 8.5, "HSE06": 7.7, "DD-PBE0": 7.6, "HISS": 5.8, "HSE06, relaxed": 7.8}, "range_in_decades": 2.7, "H's_rate_over_D's": 3.0}, "400 °C": {"prefactor_THz": 100.0, "log10_of_the_rate_per_second": {"r²SCAN": 9.5, "HSE06": 8.9, "DD-PBE0": 8.8, "HISS": 7.4, "HSE06, relaxed": 9.0}, "range_in_decades": 2.1, "H's_rate_over_D's": 2.5}}}, {"hop": "from H₂ to one H on metal and a hydroxyl", "saddles_on_the_way": 1, "H_moves_Å": [1.05, 1.45], "film's_change": {"furthest_move": "O by 0.83 Å", "move_over_0.5_Å": "1 O", "bonds_broken": "2 In–O"}, "saddle": {"its_unstable_mode_moves_most": "H", "hydrogen": [{"nearest_O_Å": 1.171, "next_O_Å": 2.75, "between_those_O_Å": 2.94, "nearest_O's_metals": "Ga at 1.89 Å (4 O), In at 2.25 Å (5 O), In at 2.31 Å (5 O)", "other_H_Å": 1.072, "Bader_charge_e": 0.44}, {"nearest_O_Å": 2.218, "its_metals": "In at 2.12 Å (6 O)", "other_H_Å": 1.072, "Bader_charge_e": -0.44}], "atoms_within_3.5_Å_of_the_moving_H_xyz": "H 0.00 0.00 0.00; H -0.34 -1.01 -0.08; O 0.63 0.95 0.27; In 1.99 -0.80 0.93; Ga -0.42 2.19 1.24; O 2.31 -1.04 -1.07; O -1.61 0.98 2.10; O -0.44 1.60 -2.32; In 1.54 1.84 -1.58; O 0.68 -1.83 2.16; In -0.84 -2.95 0.61; In -3.01 -0.39 1.00; O -2.61 -2.00 -0.45; In -0.56 -0.48 3.27; O -1.98 -1.90 2.13", "imaginary_wavenumber_cm⁻¹": 879}, "end": {"hydrogen_is": "one H on metal and a hydroxyl", "hydrogen": [{"nearest_O_Å": 0.973, "next_O_Å": 2.29, "between_those_O_Å": 2.74, "nearest_O's_metals": "Ga at 1.92 Å (4 O), In at 2.32 Å (5 O), In at 2.41 Å (5 O)", "other_H_Å": 2.101, "Bader_charge_e": 0.59}, {"nearest_O_Å": 2.522, "its_metals": "In at 1.84 Å (5 O), In at 2.00 Å (5 O)", "other_H_Å": 2.101, "Bader_charge_e": -0.45}]}, "end_over_the_start_eV": {"r²SCAN": 0.51, "HSE06": 0.44, "DD-PBE0": 0.44, "HISS": 0.45, "HSE06, relaxed": 0.42}, "barrier_eV": {"r²SCAN": 0.78, "HSE06": 0.79, "DD-PBE0": 0.8, "HISS": 0.9, "HSE06, relaxed": 0.79}, "barrier's_range_across_methods": {"eV": 0.12, "percent_of_their_mean": 15}, "zero-point_change_eV": -0.05, "rates": {"100 °C": {"prefactor_THz": 43.0, "log10_of_the_rate_per_second": {"r²SCAN": 3.1, "HSE06": 3.0, "DD-PBE0": 2.9, "HISS": 1.4, "HSE06, relaxed": 3.0}, "range_in_decades": 1.7, "H's_rate_over_D's": 3.6}, "250 °C": {"prefactor_THz": 17.0, "log10_of_the_rate_per_second": {"r²SCAN": 5.7, "HSE06": 5.6, "DD-PBE0": 5.6, "HISS": 4.5, "HSE06, relaxed": 5.6}, "range_in_decades": 1.2, "H's_rate_over_D's": 2.8}, "400 °C": {"prefactor_THz": 9.9, "log10_of_the_rate_per_second": {"r²SCAN": 7.2, "HSE06": 7.1, "DD-PBE0": 7.0, "HISS": 6.2, "HSE06, relaxed": 7.1}, "range_in_decades": 0.9, "H's_rate_over_D's": 2.4}}}, {"hop": "H₂ moves to another place", "saddles_on_the_way": 1, "H_moves_Å": [4.49, 5.26], "film's_change": {"furthest_move": "O by 0.16 Å"}, "saddle": {"its_unstable_mode_moves_most": "H", "hydrogen": [{"nearest_O_Å": 1.898, "its_metals": "In at 2.32 Å (6 O), In at 2.32 Å (5 O)", "other_H_Å": 0.749, "Bader_charge_e": 0.01}, {"nearest_O_Å": 2.088, "its_metals": "In at 2.33 Å (5 O)", "other_H_Å": 0.749, "Bader_charge_e": -0.03}], "atoms_within_3.5_Å_of_the_moving_H_xyz": "H 0.00 0.00 0.00; H -0.22 -0.50 0.52; O -1.44 -0.01 -1.51; O -0.09 2.32 -0.21; In -1.02 1.43 1.54; O 1.12 1.10 1.92; In 1.80 -1.23 1.39; O -0.15 -1.68 2.00; O 0.80 -2.47 -0.47; Ga -0.87 1.76 -1.78; In -0.62 -1.90 -2.05; In 2.00 2.41 0.37; O 2.49 1.40 -1.49; O -2.96 1.10 0.66; Ga -3.14 -0.03 -0.80; O 1.18 -1.09 -2.93; O 3.22 -1.24 -0.06", "imaginary_wavenumber_cm⁻¹": 318}, "end": {"hydrogen_is": "H₂", "hydrogen": [{"nearest_O_Å": 2.058, "its_metals": "In at 2.40 Å (6 O)", "other_H_Å": 0.744, "Bader_charge_e": 0.02}, {"nearest_O_Å": 2.137, "its_metals": "In at 2.33 Å (6 O)", "other_H_Å": 0.744, "Bader_charge_e": -0.05}]}, "end_over_the_start_eV": {"r²SCAN": 0.52, "HSE06": 0.49, "DD-PBE0": 0.49, "HISS": 0.46, "HSE06, relaxed": 0.49}, "barrier_eV": {"r²SCAN": 0.95, "HSE06": 0.87, "DD-PBE0": 0.86, "HISS": 0.77, "HSE06, relaxed": 0.86}, "barrier's_range_across_methods": {"eV": 0.17, "percent_of_their_mean": 20}, "zero-point_change_eV": 0.07, "rates": {"100 °C": {"prefactor_THz": 0.19, "log10_of_the_rate_per_second": {"r²SCAN": -1.5, "HSE06": -0.4, "DD-PBE0": -0.3, "HISS": 0.8, "HSE06, relaxed": -0.4}, "range_in_decades": 2.4, "H's_rate_over_D's": 1.1}, "250 °C": {"prefactor_THz": 0.27, "log10_of_the_rate_per_second": {"r²SCAN": 2.3, "HSE06": 3.1, "DD-PBE0": 3.1, "HISS": 4.0, "HSE06, relaxed": 3.1}, "range_in_decades": 1.7, "H's_rate_over_D's": 1.2}, "400 °C": {"prefactor_THz": 0.32, "log10_of_the_rate_per_second": {"r²SCAN": 4.4, "HSE06": 5.0, "DD-PBE0": 5.1, "HISS": 5.7, "HSE06, relaxed": 5.0}, "range_in_decades": 1.3, "H's_rate_over_D's": 1.3}}}]}], "note_on_the_runs": "A run of rough relaxations has up to four, with the time of all and the steps of the longest.", "run_times": ["rough r²SCAN relaxations of a search, in our DFT code, 9 runs (182 atoms): 177 to 629 s each on 8 vCPUs (AMD EPYC).", "rough r²SCAN bands, with their saddles and descents, in our DFT code, 30 runs (182 atoms): 161 to 3,589 s each on 8 vCPUs (AMD EPYC).", "r²SCAN saddle search and single point, in our DFT code, 4 runs (182 atoms): 213 to 479 s each on 8 vCPUs (AMD EPYC).", "single points in HSE06, DD-PBE0, HISS, with the search for lower states, in our DFT code, 6 runs (182 atoms): 39 to 64 s each on one H200.", "HSE06 saddle search and single point, in our DFT code, 3 runs (182 atoms): 36 to 42 s each on one H200.", "r²SCAN relaxation and single point, in our DFT code, 3 runs (182 atoms): 175 to 307 s each on 8 vCPUs (AMD EPYC).", "HSE06 relaxation and single point, in our DFT code, 3 runs (182 atoms): 22 to 30 s each on one H200.", "the whole cell's rough r²SCAN force constants, by finite differences, in our DFT code, 4 runs (182 atoms): 181 to 217 s each on one H200."]}